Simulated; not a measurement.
{"property": "energy of slip along a plane", "host": "CdSe", "host_structure": "wurtzite", "slip": "slip by 1/3[1 -1 0 0] on (0 0 0 1), in the glide set", "series": ["The slip by 1/3[1 -1 0 0] on (0 0 0 1), in the glide set in wurtzite crystals", "Slip in wurtzite CdSe"], "definition": "It's the generalised stacking-fault energy: the excess over the perfect crystal, for each unit of area, as the crystal above a plane slips on that below. Its highest value is the unstable fault energy, and isn't a dislocation's Peierls barrier. On the straight path the atoms and the cell relax only along the normal. No atom relaxes along the vector, and the plane keeps its smallest cell, so a lower route may exist. Where the plane has unlike gaps between its layers of atoms, the curve is for one of them, which the structure shows.", "method": "r²SCAN, with plane waves and PAW, in a leaning periodic cell of 12 atoms with no vacuum, and one slip plane in its 21 Å. The learned potential PET-MAD mapped 99 shifts, up to 0.9 Å to either side of the straight path. It found no route over 4% lower, and r²SCAN's top fell by under 2% when it was shaken and freed sideways. The plane waves faded out smoothly about a cutoff of 450 eV, with Gaussian smearing of 0.05 eV, and energies are taken to zero width. It was relaxed on 6×6×2 k-points, and its energy is on 11×11×3. The DFT code's search for lower electronic states ran on each final structure, and included magnetic ones. HSE06, PBEsol and LDA repeated the highest points and the end as single points on r²SCAN's structures, at 300, 300 and 300 eV. The structures were scaled by 0.992 for PBEsol and 0.980 for LDA, which brings the pure host to that functional's own volume. HSE06 took the coarser mesh, and its energies add r²SCAN's change from that to the finer one. There is no spin–orbit coupling, and no vibration or temperature. Neighbours are listed out to 3.24 Å, or to 1.22 times the nearest one's distance if that is more.", "known_errors": "The energy of slip hasn't been checked against measurements. Cells half as long again moved six curves' tops by 0.3% on average. A search on a wider grid, with about four times the points, found no lower unbroken path for any of 20 curves drawn at random.", "geometry_r2SCAN": {"vector_in_the_printed_cells_ang": [0.0, 2.506, 0.0], "its_length_ang": 2.506, "gap_between_the_atomic_planes_ang": 0.878}, "straight_path": {"highest_energy_mJ_per_m2": {"r2SCAN": 579, "HSE06": 562, "PBEsol": 601, "LDA": 665}, "agreement": "The methods agree on the sign. They span 103, or 17% of their mean size.", "its_share_of_the_vector": 0.5, "steepest_slope_r2SCAN_GPa": 7.68, "curve_r2SCAN": {"share_of_the_vector": [0.1, 0.2, 0.3, 0.4, 0.5, 0.6, 0.7, 0.8, 0.9, 1.0], "energy_mJ_per_m2": [106, 294, 451, 547, 579, 547, 451, 295, 108, 1.2], "restoring_stress_GPa": [7.01, 7.27, 5.11, 2.53, 0.0, -2.53, -5.1, -7.25, -6.99, 0.0], "expansion_along_the_normal_ang": [0.06, 0.17, 0.26, 0.32, 0.34, 0.32, 0.26, 0.17, 0.06, 0.0], "gap_on_the_mesh_eV": [1.15, 1.0, 0.85, 0.75, 0.71, 0.75, 0.84, 0.98, 1.13, 1.18], "shortest_distance_across_the_plane_ang": ["Se–Cd 2.57", "Se–Cd 2.53", "Se–Cd 2.52", "Se–Cd 2.51", "Se–Cd 2.51", "Se–Cd 2.51", "Se–Cd 2.52", "Se–Cd 2.53", "Se–Cd 2.57", "Se–Cd 2.66"]}, "at_the_highest_point_r2SCAN": {"on_the_coarser_mesh_mJ_per_m2": 578, "nearest_inequivalent_atoms": [{"element": "Se", "height_ang": -4.15, "neighbours_ang": "1 Cd at 2.645, 3 Cd at 2.658", "bader_charge_e": -0.82}, {"element": "Cd", "height_ang": -3.26, "neighbours_ang": "1 Se at 2.633, 3 Se at 2.658", "bader_charge_e": 0.84}, {"element": "Se", "height_ang": -0.63, "neighbours_ang": "2 Cd at 2.508, 1 Cd at 2.633", "bader_charge_e": -0.83}, {"element": "Cd", "height_ang": 0.63, "neighbours_ang": "2 Se at 2.508, 1 Se at 2.624", "bader_charge_e": 0.8}, {"element": "Se", "height_ang": 3.25, "neighbours_ang": "1 Cd at 2.624, 3 Cd at 2.662", "bader_charge_e": -0.82}, {"element": "Cd", "height_ang": 4.15, "neighbours_ang": "1 Se at 2.646, 3 Se at 2.662", "bader_charge_e": 0.82}], "cell_ang": [[4.34, 0.0, 0.0], [2.17, 3.758, 0.0], [0.0, 1.253, 21.575]], "atoms_ang": ["Cd 2.170 1.253 0.369", "Se 2.170 1.253 3.014", "Cd 4.340 2.506 3.902", "Se 4.340 2.506 6.534", "Cd 2.170 2.506 7.792", "Se 2.170 2.506 10.416", "Cd 4.340 3.758 11.314", "Se 4.340 3.758 13.959", "Cd 2.170 2.506 14.857", "Se 2.170 2.506 17.503", "Cd 4.340 3.758 18.400", "Se 4.340 3.758 21.046"]}}, "energy_at_the_straight_path's_end_mJ_per_m2": {"r2SCAN": 1.2, "HSE06": 0.9, "PBEsol": -3.1, "LDA": -6.1}, "perfect_crystal_r2SCAN": {"space_group": "P6_3mc (186)", "unstrained_cell_to_which_the_indices_refer": {"a_ang": 4.34, "b_ang": 4.34, "c_ang": 7.078, "alpha": 90.0, "beta": 90.0, "gamma": 120.0}, "bulk_modulus_at_fixed_shape_and_sites_GPa": 51, "unstrained_gap_eV": 1.11, "atoms": [{"element": "Cd", "neighbours_ang": "3 Se at 2.655, 1 Se at 2.661", "bader_charge_e": 0.83}, {"element": "Se", "neighbours_ang": "3 Cd at 2.655, 1 Cd at 2.661", "bader_charge_e": -0.83}]}, "run_times": ["r²SCAN relaxation of the perfect crystal, in the DFT code (4 atoms): 20 s on 8 vCPUs (AMD EPYC).", "a search of paths of slip on the learned potential PET-MAD (8 atoms): 24 s on 16 vCPUs (Intel Xeon).", "r²SCAN single points of the perfect crystal, in the DFT code (12 atoms): 39 s on 8 vCPUs (AMD EPYC 9755).", "r²SCAN relaxations and single points along a slip, in the DFT code, 2 runs (12 atoms): 284 to 1,103 s each on 16 vCPUs (AMD EPYC 9755).", "HSE06 single points on r²SCAN's structures, in the DFT code (12 atoms): 526 s on 16 vCPUs (AMD EPYC 9755).", "PBEsol search for the perfect crystal's volume, in the DFT code (4 atoms): 10 s on 8 vCPUs (Intel Xeon).", "PBEsol single points on r²SCAN's structures, in the DFT code (12 atoms): 88 s on 16 vCPUs (AMD EPYC 9755).", "LDA search for the perfect crystal's volume, in the DFT code (4 atoms): 13 s on 8 vCPUs (Intel Xeon).", "LDA single points on r²SCAN's structures, in the DFT code (12 atoms): 114 s on 16 vCPUs (AMD EPYC 9755)."]}